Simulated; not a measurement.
{"material": "Pm-3n Cr₃Si(100) on I4/mmm Sr₄As₂O(001)", "family": "metals on semiconductors and insulators", "design": {"substrate": "Sr4As2O", "film": "Cr3Si", "fit": 1}, "method": "One abrupt interface between two stoichiometric slabs in vacuum, at 0 K, with the film strained to the substrate. Indices are on the axes of each space group's standard setting. Each crystal was relaxed beforehand in r²SCAN+rVV10 in VASP. The learned potential PET-MAD ranked its faces and endings, and with D3 chose the arrangement, and but for magnetic metals and some other magnets set the film's thinning and inner displacements and each slab's far face, which DFT holds as they are. r²SCAN+rVV10 in our DFT code (PAW, 480 eV, dipole correction) relaxed up to 6 Å on each side of the interface, and the same atoms of each slab alone, for up to three pairs of endings. The values are those of the pair with the highest work of separation less the cost of its two cuts, which is the potential's less what the bare slabs gain in DFT. Band edges are those of the unstrained bulk crystals in HSE06, plus any spin–orbit shift from r²SCAN in VASP, lined up by the atoms' potentials in each slab's middle, and followed to the interface along any field there.", "check_against_measurements": {"summary": "The barriers were compared with published measurements on 249 pairs, whatever face was measured and with a pair's two barriers related by its measured gap, and were 0.45 eV off for electrons and 0.53 for holes (root mean square), with the largest misses on wide gaps. Their differences between two substrates under one metal beat predicting none, though for electrons only narrowly without the gaps of over 5 eV, but those between two metals on one substrate didn't: they were 0.44 eV off against 0.38, though 70% of those measured at 0.2 eV or more had the right sign. The works were compared with those of 62 pairs, mostly from liquid drops on ceramics or glass and then raised by 28% (the median by which the solid metals' calculated surface energies exceed their liquids' measured surface tensions), and were 0.76 J/m² too high on average, most of all on nitrides, SiC and diamond, and their differences were worse than predicting none (1.04 against 0.54 J/m²). The dipole is unchecked. Where two metals' barriers were calculated to differ by 0.65 eV or more, the measured difference was typically a third of that, so a ranking of metals is the calculation's, and may not hold in real contacts. The 25 electron barriers that were calculated at 0.6 eV or less, with 1.5 eV or more for holes, were 0.5 eV too low on average. About a fifth of the library was added after this comparison: most of its magnets, ordered alloys and semimetals, every crystal of over 24 atoms, and those with Pr, Nd or a noble gas. Eleven electron barriers with those metals, seven of them Cr's, were then 0.77 eV off, or 0.43 without Cr on BN, which was 2.2 eV too low. Three more were stopped unfinished.", "properties": {"electron barrier": {"bar": "missed, with an error in a change of substrate of 0.63 eV, against a bar of 0.40 and 1.31 for predicting no change", "least_change_taken_as_resolved": "0.65 eV"}, "hole barrier": {"bar": "missed, with an error in a change of substrate of 0.80 eV, against a bar of 0.40 and 1.71 for predicting no change", "least_change_taken_as_resolved": "0.8 eV"}}, "failed": {"a barrier's change between two metals on one substrate": "an error of 0.44 eV, against a bar of 0.40 and 0.38 for predicting no change", "work of separation": "an error in a change of 1.04 J/m², against a bar of 0.45 and 0.54 for predicting no change"}}, "known_limit": "Against measurements of liquid metals on crystals with a gap, this method's works of separation did worse than predicting no change. They are those of ideal, clean faces, and can be many times the measured ones, above all on diamond, SiC and nitrides. Our DFT code often warns that a k-mesh, which is shifted off Γ, lacks the crystal's symmetry. For 107 bulk crystals with that warning, the HSE06 gaps were within 0.1 eV of VASP's. Its effect on the slabs is untested.", "warnings": ["Nothing tests how far the two crystals would react in time, or whether this interface could be grown. Other faces, endings or oxygen contents can give very different values."], "caution": "Some of these results are doubtful; see the notes after them.", "substrate": {"formula": "Sr4As2O", "space_group": "I4/mmm", "lattice_lengths_A": [4.839, 4.839, 16.302], "face": "(001)", "cells_in_the_ending": 1, "outer_planes_before_relaxing": "Sr, As at 0.6 Å, Sr₂O at 2.8 Å", "on_the_relaxed_bare_face": "each element's outermost atom lies at a depth of 0.0 Å for Sr, 0.5 Å for As and 2.6 Å for O", "hse06_gap_eV": 1.75, "r2scan_rvv10_gap_without_spin_orbit_coupling_eV": 1.52, "spin_orbit_coupling_included": true, "bare_ionisation_energy_eV": 3.72, "bare_electron_affinity_eV": 1.97}, "film": {"formula": "Cr3Si", "space_group": "Pm-3n", "lattice_lengths_A": [4.466, 4.466, 4.466], "face": "(100)", "cells_in_the_ending": 1, "outer_planes_before_relaxing": "Cr, Cr₂Si at 1.1 Å, Cr at 2.2 Å", "on_the_relaxed_bare_face": "each element's outermost atom lies at a depth of 0.0 Å for Cr and 0.9 Å for Si", "note": "The lattice lengths are the unstrained crystal's, and the bare levels the strained film's.", "bare_work_function_eV": 4.06}, "fit": "5 cells of Cr₃Si(100) on 4 of Sr₄As₂O(001), with [02-1] along [010], in 93.7 Å² and 204 atoms; the film is strained by −3.1% and −3.1% in the plane and +1.5% along its normal", "values": {"electron_barrier_eV": 0.54, "hole_barrier_eV": 1.2, "work_of_separation_J_per_m2": 1.45, "shortest_distance_across_A": 2.41, "interface_dipole_eV": 1.54}, "standard_errors": {}, "definitions": {"electron_barrier_eV": "The substrate's conduction edge less the Fermi level.", "hole_barrier_eV": "The Fermi level less the substrate's valence edge.", "work_of_separation_J_per_m2": "The energy to part the interface into two relaxed slabs, with the film still strained.", "shortest_distance_across_A": "The shortest distance between an atom of the substrate and one of the film.", "interface_dipole_eV": "How far joining raises the film's levels against the substrate's, from where a common vacuum level puts them."}, "search": ["the learned potential PET-MAD, with D3's dispersion, relaxed 32 placings of 2 pairs of endings, and has a work of separation of 1.51 J/m² for this one", "Sr₄As₂O ends, before relaxing and in one cell of its face, in Sr, As at 0.6 Å, Sr₂O at 2.8 Å", "Cr₃Si ends, before relaxing and in one cell of its face, in Cr, Cr₂Si at 1.1 Å, Cr at 2.2 Å"], "other_endings": ["in the same DFT with Cr₃Si ending in Cr₂Si, Cr at 1.1 Å, Cr₂Si at 2.2 Å, which ranks 0.31 J/m² behind: electron barrier 0.15 eV, hole barrier 1.60 eV, dipole +2.83 eV and work of separation 1.17 J/m², with a bare work function of 4.95 eV for Cr₃Si and Cr–Sr nearest across (its joined cell's furthest atom, of Sr, moved 0.54 Å; less sure, for charge in r²SCAN's own bands)"], "bonding": "shortest distance across 2.41 Å (Cr–As, the film's atom first); contacts within 1.17 times their covalent radii and 0.7 Å of both atoms' shortest: Cr–As 5.3 per nm² at 2.41–2.98 Å, Cr–Sr 13.9 per nm² at 3.06–3.50 Å, Si–Sr 3.2 per nm² at 3.09–3.31 Å", "structure": {"cell_A": [[9.678, 0.0, 0.0], [0.0, 9.678, 0.0], [0.0, 0.0, 50.4]], "symbols": "Sr As Sr Sr O As Sr Sr As Sr Sr O As Sr Sr As Sr Sr O As Sr Sr As Sr Sr O As Sr Sr As Sr Sr O As Sr Sr As Sr Sr O As Sr Sr As Sr Sr O As Sr Sr As Sr Sr O As Sr Sr As Sr Sr O As Sr Sr As Sr Sr O As Sr Sr As Sr Sr O As Sr Sr As Sr Sr O As Sr Cr Cr Si Cr Cr Cr Si Cr Cr Cr Si Cr Cr Cr Si Cr Cr Cr Si Cr Cr Cr Si Cr Cr Cr Si Cr Cr Cr Si Cr Cr Cr Si Cr Cr Cr Si Cr Cr Cr Si Cr Cr Cr Si Cr Cr Cr Si Cr Cr Cr Si Cr Cr Cr Si Cr Cr Cr Si Cr Cr Cr Si Cr Cr Cr Si Cr Cr Cr Si Cr Cr Cr Si Cr Cr Cr Si Cr Cr Cr Si Cr Cr Cr Si Cr Cr Cr Si Cr Cr Cr Si Cr Cr Cr Si Cr Cr Cr Si Cr Cr Cr Si Cr Cr Cr Si Cr Cr Cr Si Cr", "substrate_atoms": 84, "positions_from_the_learned_potential_A": [[0.0, 0.01, 7.1], [2.42, 2.41, 7.63], [2.42, 9.68, 9.83], [9.68, 2.42, 9.83], [9.68, 9.68, 9.7], [2.42, 2.42, 12.08], [4.84, 4.84, 12.69], [2.42, 2.42, 15.2], [0.0, 0.0, 15.81], [0.0, 2.42, 18.02], [2.42, 0.0, 18.02], [2.42, 2.42, 18.02], [0.0, 0.0, 20.24], [2.42, 2.42, 20.85], [0.0, 0.0, 23.35], [2.42, 2.42, 23.96], [2.46, 9.67, 26.24], [0.04, 2.46, 26.08], [0.02, 0.03, 26.2], [2.43, 2.76, 28.41], [5.11, 4.47, 28.9], [0.0, 4.85, 7.1], [2.42, 7.25, 7.63], [2.42, 4.84, 9.83], [9.68, 7.26, 9.83], [9.68, 4.84, 9.7], [2.42, 7.26, 12.08], [4.84, 9.68, 12.69], [2.42, 7.26, 15.2], [0.0, 4.84, 15.81], [0.0, 7.26, 18.02], [2.42, 4.84, 18.02], [2.42, 7.26, 18.02], [0.0, 4.84, 20.24], [2.42, 7.26, 20.85], [0.0, 4.84, 23.35], [2.42, 7.26, 23.96], [2.41, 4.91, 26.18], [9.64, 7.27, 26.16], [9.66, 4.86, 25.98], [2.16, 7.26, 28.43], [5.45, 9.53, 29.35], [4.84, 0.01, 7.1], [7.25, 2.41, 7.63], [7.26, 9.68, 9.83], [4.84, 2.42, 9.83], [4.84, 9.68, 9.7], [7.26, 2.42, 12.08], [9.68, 4.84, 12.69], [7.26, 2.42, 15.2], [4.84, 0.0, 15.81], [4.84, 2.42, 18.02], [7.26, 0.0, 18.02], [7.26, 2.42, 18.02], [4.84, 0.0, 20.24], [7.26, 2.42, 20.85], [4.84, 0.0, 23.35], [7.26, 2.42, 23.96], [7.26, 9.67, 26.09], [4.82, 2.39, 26.12], [4.86, 9.66, 25.96], [7.44, 2.37, 28.33], [9.46, 4.93, 28.99], [4.84, 4.85, 7.1], [7.25, 7.25, 7.63], [7.26, 4.84, 9.83], [4.84, 7.26, 9.83], [4.84, 4.84, 9.7], [7.26, 7.26, 12.08], [9.68, 9.68, 12.69], [7.26, 7.26, 15.2], [4.84, 4.84, 15.81], [4.84, 7.26, 18.02], [7.26, 4.84, 18.02], [7.26, 7.26, 18.02], [4.84, 4.84, 20.24], [7.26, 7.26, 20.85], [4.84, 4.84, 23.35], [7.26, 7.26, 23.96], [7.25, 4.83, 26.02], [4.79, 7.24, 26.22], [4.84, 4.81, 26.05], [7.09, 7.04, 28.39], [0.07, 0.24, 28.89], [0.13, 4.3, 43.04], [1.12, 2.31, 43.04], [1.59, 6.21, 43.3], [2.57, 4.27, 42.24], [0.66, 5.74, 40.96], [8.34, 4.74, 40.96], [0.63, 3.31, 40.9], [2.56, 4.27, 39.85], [0.14, 4.28, 38.69], [1.11, 2.34, 38.69], [1.6, 6.21, 38.69], [2.56, 4.27, 37.57], [0.63, 5.73, 36.44], [8.36, 4.75, 36.44], [0.63, 3.3, 36.44], [2.56, 4.27, 35.32], [0.15, 4.26, 34.17], [1.07, 2.35, 34.21], [1.61, 6.21, 34.19], [2.56, 4.27, 32.98], [0.64, 5.67, 32.01], [8.35, 4.8, 32.03], [0.5, 3.27, 31.78], [2.51, 4.23, 30.84], [2.07, 0.43, 43.04], [3.06, 8.12, 43.04], [3.53, 2.34, 43.3], [4.5, 0.4, 42.24], [2.59, 1.87, 40.96], [0.6, 0.87, 40.96], [2.56, 9.11, 40.9], [4.5, 0.4, 39.85], [2.08, 0.4, 38.69], [3.05, 8.14, 38.69], [3.53, 2.34, 38.69], [4.5, 0.4, 37.57], [2.57, 1.86, 36.44], [0.62, 0.88, 36.44], [2.56, 9.11, 36.44], [4.5, 0.4, 35.28], [2.08, 0.38, 34.18], [3.04, 8.16, 34.16], [3.54, 2.34, 34.21], [4.47, 0.4, 32.91], [2.42, 1.91, 32.15], [0.54, 0.85, 32.0], [2.61, 9.19, 31.76], [3.26, 1.65, 30.37], [5.94, 2.36, 43.04], [6.93, 0.37, 43.04], [7.4, 4.27, 43.3], [8.37, 2.34, 42.24], [6.47, 3.8, 40.96], [4.47, 2.81, 40.96], [6.44, 1.37, 40.9], [8.37, 2.34, 39.85], [5.95, 2.34, 38.69], [6.92, 0.4, 38.69], [7.4, 4.27, 38.69], [8.37, 2.34, 37.57], [6.44, 3.79, 36.44], [4.49, 2.82, 36.44], [6.44, 1.37, 36.44], [8.36, 2.33, 35.31], [5.95, 2.33, 34.18], [6.91, 0.41, 34.19], [7.4, 4.27, 34.21], [8.32, 2.32, 33.02], [6.47, 3.78, 31.94], [4.48, 2.84, 31.94], [6.35, 1.33, 31.92], [8.0, 2.49, 30.75], [7.87, 8.17, 43.04], [8.87, 6.18, 43.04], [9.34, 0.4, 43.3], [0.63, 8.14, 42.24], [8.4, 9.61, 40.96], [6.4, 8.61, 40.96], [8.37, 7.18, 40.9], [0.63, 8.14, 39.85], [7.89, 8.15, 38.69], [8.86, 6.21, 38.69], [9.34, 0.4, 38.69], [0.63, 8.14, 37.57], [8.38, 9.6, 36.44], [6.43, 8.62, 36.44], [8.37, 7.18, 36.44], [0.64, 8.14, 35.3], [7.91, 8.12, 34.18], [8.86, 6.22, 34.18], [9.33, 0.39, 34.23], [0.68, 8.16, 32.98], [8.34, 9.64, 32.0], [6.5, 8.56, 32.08], [8.52, 7.21, 31.82], [1.16, 7.62, 30.67], [4.0, 6.23, 43.04], [5.0, 4.24, 43.04], [5.47, 8.14, 43.3], [6.44, 6.21, 42.24], [4.53, 7.67, 40.96], [2.53, 6.68, 40.96], [4.5, 5.24, 40.9], [6.44, 6.21, 39.85], [4.01, 6.21, 38.69], [4.98, 4.27, 38.69], [5.47, 8.14, 38.69], [6.44, 6.21, 37.57], [4.51, 7.66, 36.44], [2.56, 6.69, 36.44], [4.5, 5.24, 36.44], [6.44, 6.2, 35.31], [4.04, 6.2, 34.18], [4.98, 4.29, 34.17], [5.47, 8.16, 34.23], [6.48, 6.22, 33.03], [4.55, 7.66, 32.04], [2.62, 6.69, 31.98], [4.55, 5.26, 31.84], [6.49, 6.55, 30.81]], "relaxed_positions_A": [[0.0, 0.01, 7.1], [2.42, 2.41, 7.63], [2.42, 9.68, 9.83], [9.68, 2.42, 9.83], [9.68, 9.68, 9.7], [2.42, 2.42, 12.08], [4.84, 4.84, 12.69], [2.42, 2.42, 15.2], [0.0, 0.0, 15.81], [0.0, 2.42, 18.02], [2.42, 0.0, 18.02], [2.42, 2.42, 18.02], [0.0, 0.0, 20.24], [2.42, 2.42, 20.85], [0.0, 0.0, 23.35], [2.42, 2.42, 23.96], [2.44, 9.67, 26.24], [0.02, 2.43, 26.1], [0.01, 0.01, 26.04], [2.41, 2.67, 28.43], [5.12, 4.47, 28.92], [0.0, 4.85, 7.1], [2.42, 7.25, 7.63], [2.42, 4.84, 9.83], [9.68, 7.26, 9.83], [9.68, 4.84, 9.7], [2.42, 7.26, 12.08], [4.84, 9.68, 12.69], [2.42, 7.26, 15.2], [0.0, 4.84, 15.81], [0.0, 7.26, 18.02], [2.42, 4.84, 18.02], [2.42, 7.26, 18.02], [0.0, 4.84, 20.24], [2.42, 7.26, 20.85], [0.0, 4.84, 23.35], [2.42, 7.26, 23.96], [2.42, 4.87, 26.17], [9.66, 7.27, 26.11], [9.67, 4.84, 26.01], [2.22, 7.27, 28.36], [5.34, 9.47, 29.3], [4.84, 0.01, 7.1], [7.25, 2.41, 7.63], [7.26, 9.68, 9.83], [4.84, 2.42, 9.83], [4.84, 9.68, 9.7], [7.26, 2.42, 12.08], [9.68, 4.84, 12.69], [7.26, 2.42, 15.2], [4.84, 0.0, 15.81], [4.84, 2.42, 18.02], [7.26, 0.0, 18.02], [7.26, 2.42, 18.02], [4.84, 0.0, 20.24], [7.26, 2.42, 20.85], [4.84, 0.0, 23.35], [7.26, 2.42, 23.96], [7.26, 9.65, 26.08], [4.83, 2.37, 26.12], [4.84, 9.65, 25.96], [7.41, 2.32, 28.32], [9.51, 4.94, 28.93], [4.84, 4.85, 7.1], [7.25, 7.25, 7.63], [7.26, 4.84, 9.83], [4.84, 7.26, 9.83], [4.84, 4.84, 9.7], [7.26, 7.26, 12.08], [9.68, 9.68, 12.69], [7.26, 7.26, 15.2], [4.84, 4.84, 15.81], [4.84, 7.26, 18.02], [7.26, 4.84, 18.02], [7.26, 7.26, 18.02], [4.84, 4.84, 20.24], [7.26, 7.26, 20.85], [4.84, 4.84, 23.35], [7.26, 7.26, 23.96], [7.26, 4.83, 26.03], [4.8, 7.23, 26.2], [4.85, 4.79, 26.05], [7.14, 7.07, 28.37], [-0.09, 0.09, 29.0], [0.15, 4.4, 43.14], [1.14, 2.41, 43.13], [1.61, 6.31, 43.4], [2.58, 4.37, 42.34], [0.68, 5.84, 41.05], [8.36, 4.84, 41.05], [0.65, 3.41, 40.99], [2.58, 4.37, 39.94], [0.16, 4.38, 38.78], [1.13, 2.44, 38.78], [1.62, 6.31, 38.79], [2.58, 4.37, 37.66], [0.65, 5.83, 36.53], [8.38, 4.85, 36.53], [0.65, 3.41, 36.53], [2.58, 4.38, 35.41], [0.17, 4.35, 34.22], [1.1, 2.45, 34.3], [1.61, 6.31, 34.26], [2.58, 4.36, 33.09], [0.69, 5.77, 32.02], [8.35, 4.91, 32.05], [0.5, 3.35, 31.76], [2.55, 4.31, 30.91], [2.09, 0.53, 43.14], [3.08, 8.22, 43.13], [3.55, 2.44, 43.4], [4.52, 0.5, 42.34], [2.61, 1.97, 41.05], [0.62, 0.97, 41.05], [2.58, 9.21, 40.99], [4.52, 0.5, 39.94], [2.1, 0.5, 38.78], [3.07, 8.24, 38.78], [3.55, 2.44, 38.79], [4.52, 0.5, 37.66], [2.59, 1.96, 36.53], [0.64, 0.98, 36.53], [2.58, 9.21, 36.53], [4.51, 0.5, 35.36], [2.11, 0.49, 34.25], [3.06, 8.25, 34.24], [3.58, 2.44, 34.29], [4.5, 0.5, 32.98], [2.43, 2.02, 32.22], [0.57, 0.92, 32.03], [2.64, 9.27, 31.82], [3.25, 1.69, 30.47], [5.96, 2.46, 43.14], [6.95, 0.47, 43.13], [7.42, 4.37, 43.4], [8.39, 2.44, 42.34], [6.48, 3.9, 41.05], [4.49, 2.91, 41.05], [6.46, 1.47, 40.99], [8.39, 2.44, 39.94], [5.97, 2.44, 38.78], [6.94, 0.5, 38.78], [7.42, 4.37, 38.79], [8.39, 2.44, 37.66], [6.46, 3.89, 36.53], [4.51, 2.92, 36.53], [6.45, 1.47, 36.53], [8.38, 2.43, 35.4], [5.98, 2.43, 34.26], [6.94, 0.51, 34.27], [7.42, 4.37, 34.27], [8.35, 2.44, 33.08], [6.49, 3.89, 32.01], [4.5, 2.94, 32.0], [6.36, 1.42, 31.93], [8.02, 2.61, 30.81], [7.89, 8.27, 43.14], [8.89, 6.28, 43.13], [9.36, 0.5, 43.4], [0.65, 8.25, 42.34], [8.42, 9.71, 41.05], [6.42, 8.71, 41.05], [8.39, 7.28, 40.99], [0.65, 8.25, 39.94], [7.91, 8.25, 38.78], [8.87, 6.31, 38.78], [9.36, 0.5, 38.79], [0.65, 8.25, 37.66], [8.4, 9.7, 36.53], [6.45, 8.73, 36.53], [8.39, 7.28, 36.53], [0.65, 8.25, 35.36], [7.92, 8.23, 34.26], [8.87, 6.32, 34.25], [9.36, 0.5, 34.27], [0.71, 8.27, 33.02], [8.33, 9.72, 32.1], [6.53, 8.67, 32.15], [8.57, 7.32, 31.81], [1.39, 7.53, 30.67], [4.02, 6.33, 43.14], [5.01, 4.34, 43.13], [5.48, 8.24, 43.4], [6.46, 6.31, 42.34], [4.55, 7.78, 41.05], [2.55, 6.78, 41.05], [4.52, 5.34, 40.99], [6.45, 6.31, 39.94], [4.03, 6.31, 38.78], [5.0, 4.37, 38.78], [5.49, 8.25, 38.79], [6.45, 6.31, 37.66], [4.52, 7.76, 36.53], [2.58, 6.79, 36.53], [4.52, 5.34, 36.53], [6.46, 6.31, 35.4], [4.06, 6.3, 34.27], [5.0, 4.4, 34.23], [5.48, 8.26, 34.3], [6.49, 6.33, 33.11], [4.6, 7.77, 32.08], [2.67, 6.78, 32.12], [4.58, 5.36, 31.83], [6.59, 6.51, 30.87]], "largest_force_eV_per_A": 0.075}, "notes_on_the_results": {"warnings": ["The joined cell has rearranged, moving an atom of Cr in Cr₃Si by 1.8 Å, and another search could end elsewhere."]}, "run_times": ["structure search with the learned potential PET-MAD and D3 (204 atoms): 505 s on 16 vCPUs (Intel Xeon).", "r²SCAN+rVV10 potentials and edges of a bulk crystal in our DFT code (7 atoms): 9 s on 16 vCPUs (Intel Xeon).", "HSE06 band edges of a bulk crystal in our DFT code (7 atoms): 8 s on 16 vCPUs (AMD EPYC).", "r²SCAN+rVV10 relaxation of a slab in our DFT code, 5 runs (84 to 204 atoms): 91 to 1,611 s each on 16 vCPUs (AMD EPYC).", "r²SCAN+rVV10 single point of a slab in our DFT code, 2 runs (204 atoms): 332 to 400 s each on 60 vCPUs (AMD EPYC).", "r²SCAN+rVV10 single point of a slab in our DFT code, 3 runs (84 to 120 atoms): 158 to 288 s each on 16 vCPUs (AMD EPYC)."]}